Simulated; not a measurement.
{"formula": "Ba3In2Te6", "space_group": "C2/c", "property": "effective masses", "method": {"name": "r²SCAN+rVV10 without spin–orbit coupling or phonons, as the bare bands' conductivity masses, averaged over each edge's carriers at 300 K", "program": "The DFT code and BoltzTraP2 26.3.1", "known_error": "In our tests against HSE06 with spin–orbit coupling, r²SCAN's mean masses were 8% off for the electrons of 12 semiconductors and 13% off for the holes of nine, which were mostly too light."}, "notes": ["A carrier's mass is the harmonic mean over directions.", "The distance to the next band is the least at one k-point, among the states within 0.1 eV of the edge.", "Spin–orbit coupling on its heavy atoms can change the masses markedly.", "The remaining notes are on the crystal's structure and ground state.", "The gap in r²SCAN+rVV10 is typically 20 to 30% too narrow, by our tests.", "With spin–orbit coupling a gap in r²SCAN+rVV10 is usually too narrow, so it needn't be nearer the real one than the gap without."], "caution": "The crystal's structure or ground state is in some doubt; see the notes after the results.", "structure": {"cell": {"a": 10.348, "b": 16.103, "c": 10.199, "beta": 89.98}, "sites": [["Ba", "4e", 0, 0.0365, 0.25], ["Ba", "8f", 0.0828, 0.3586, 0.0113], ["In", "8f", 0.1813, 0.1568, 0.5737], ["Te", "8f", 0.0809, 0.1357, 0.9586], ["Te", "8f", 0.1688, 0.4647, 0.3168], ["Te", "8f", 0.2138, 0.3147, 0.6832]], "relaxed_in": "r²SCAN+rVV10", "starting_structure": "a guess, made by putting other elements into a known structure and scaling its cell"}, "values": {"electron_mass_mₑ": 0.75, "electron_masses_by_direction_mₑ": {"along b": 0.44, "at 15° from [101]": 0.7, "at 14° from [10−1]": 3.7}, "electron_density_of_states_mass_mₑ": 0.95, "effective_density_of_conduction_states_at_300_K_per_cm3": 2.3e+19, "conduction_bottom_at": "Γ", "distance_to_the_next_conduction_band_eV": 0.11, "hole_mass_mₑ": 1.2, "hole_masses_by_direction_mₑ": {"at 21° from c": 0.81, "along b": 1.5, "at 21° from the normal to the bc plane": 1.9}, "hole_density_of_states_mass_mₑ": 1.3, "effective_density_of_valence_states_at_300_K_per_cm3": 3.9e+19, "valence_top_at": "Γ", "distance_to_the_next_valence_band_eV": 0.0}, "ground_state": {"method": "r²SCAN+rVV10", "program": "dft", "energy_above_hull_meV_per_atom": 52, "magnetic_order": "none"}, "notes_on_the_results": {"notes": ["The remaining notes are on the crystal's structure and ground state.", "The ground state's band edges weren't searched for again with spin–orbit coupling, so its gap with that may be too wide."]}, "run_times": {"this_property": ["r²SCAN+rVV10 single point with band energies, 6 runs (22 atoms, 18 k-points): from 25 s (bands at 22 k-points) to 2.4 min (bands at 320 k-points) on 16 vCPUs (AMD EPYC), summing to 8.4 min.", "BoltzTraP2, band interpolation and Boltzmann transport (22 atoms, 9 bands, 547 irreducible k-points): 9 s on 4 vCPUs (AMD EPYC).", "Together these used 2.2 vCPU-hours."]}}